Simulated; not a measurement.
{"material": "P6₃/mmc Ti(0001) on Cmcm MgTi₂O₅(001)", "family": "metals on semiconductors and insulators", "design": {"substrate": "MgTi2O5", "film": "Ti", "fit": 1}, "method": "One abrupt interface between two stoichiometric slabs in vacuum, at 0 K, with the film strained to the substrate. Indices are on the axes of each space group's standard setting. Each crystal was relaxed beforehand in r²SCAN+rVV10 in VASP. The learned potential PET-MAD ranked its faces and endings, and with D3 chose the arrangement, and but for magnetic metals and some other magnets set the film's thinning and inner displacements and each slab's far face, which DFT holds as they are. r²SCAN+rVV10 in our DFT code (PAW, 480 eV, dipole correction) relaxed up to 6 Å on each side of the interface, and the same atoms of each slab alone, for up to three pairs of endings. The values are those of the pair with the highest work of separation less the cost of its two cuts, which is the potential's less what the bare slabs gain in DFT. Band edges are those of the unstrained bulk crystals in HSE06, plus any spin–orbit shift from r²SCAN in VASP, lined up by the atoms' potentials in each slab's middle, and followed to the interface along any field there.", "check_against_measurements": {"summary": "The barriers were compared with published measurements on 249 pairs, whatever face was measured and with a pair's two barriers related by its measured gap, and were 0.45 eV off for electrons and 0.53 for holes (root mean square), with the largest misses on wide gaps. Their differences between two substrates under one metal beat predicting none, though for electrons only narrowly without the gaps of over 5 eV, but those between two metals on one substrate didn't: they were 0.44 eV off against 0.38, though 70% of those measured at 0.2 eV or more had the right sign. The works were compared with those of 62 pairs, mostly from liquid drops on ceramics or glass and then raised by 28% (the median by which the solid metals' calculated surface energies exceed their liquids' measured surface tensions), and were 0.76 J/m² too high on average, most of all on nitrides, SiC and diamond, and their differences were worse than predicting none (1.04 against 0.54 J/m²). The dipole is unchecked. Where two metals' barriers were calculated to differ by 0.65 eV or more, the measured difference was typically a third of that, so a ranking of metals is the calculation's, and may not hold in real contacts. The 25 electron barriers that were calculated at 0.6 eV or less, with 1.5 eV or more for holes, were 0.5 eV too low on average. About a fifth of the library was added after this comparison: most of its magnets, ordered alloys and semimetals, every crystal of over 24 atoms, and those with Pr, Nd or a noble gas. Eleven electron barriers with those metals, seven of them Cr's, were then 0.77 eV off, or 0.43 without Cr on BN, which was 2.2 eV too low. Three more were stopped unfinished.", "properties": {"electron barrier": {"bar": "missed, with an error in a change of substrate of 0.63 eV, against a bar of 0.40 and 1.31 for predicting no change", "least_change_taken_as_resolved": "0.65 eV"}, "hole barrier": {"bar": "missed, with an error in a change of substrate of 0.80 eV, against a bar of 0.40 and 1.71 for predicting no change", "least_change_taken_as_resolved": "0.8 eV"}}, "failed": {"a barrier's change between two metals on one substrate": "an error of 0.44 eV, against a bar of 0.40 and 0.38 for predicting no change", "work of separation": "an error in a change of 1.04 J/m², against a bar of 0.45 and 0.54 for predicting no change"}}, "known_limit": "Against measurements of liquid metals on crystals with a gap, this method's works of separation did worse than predicting no change. They are those of ideal, clean faces, and can be many times the measured ones, above all on diamond, SiC and nitrides. Our DFT code often warns that a k-mesh, which is shifted off Γ, lacks the crystal's symmetry. For 107 bulk crystals with that warning, the HSE06 gaps were within 0.1 eV of VASP's. Its effect on the slabs is untested.", "warnings": ["Nothing tests how far the two crystals would react in time, or whether this interface could be grown. Other faces, endings or oxygen contents can give very different values."], "caution": "Some of these results are doubtful; see the notes after them.", "substrate": {"formula": "MgTi2O5", "space_group": "Cmcm", "lattice_lengths_A": [3.732, 9.705, 9.969], "face": "(001)", "cells_in_the_ending": 1, "outer_planes_before_relaxing": "O, TiO at 0.5 Å, TiO at 1.8 Å, O at 2.3 Å", "on_the_relaxed_bare_face": "each element's outermost atom lies at a depth of 0.0 Å for O, 0.7 Å for Ti and 3.6 Å for Mg", "hse06_gap_eV": 4.45, "r2scan_rvv10_gap_without_spin_orbit_coupling_eV": 3.23, "spin_orbit_coupling_included": false, "bare_ionisation_energy_eV": 8.08, "bare_electron_affinity_eV": 3.63}, "film": {"formula": "Ti", "space_group": "P6_3/mmc", "lattice_lengths_A": [2.93, 2.93, 4.638], "face": "(0001)", "cells_in_the_ending": 1, "outer_planes_before_relaxing": "Ti, Ti at 2.3 Å", "note": "The lattice lengths are the unstrained crystal's, and the bare levels the strained film's.", "bare_work_function_eV": 4.73}, "fit": "5 cells of Ti(0001) on 2 of MgTi₂O₅(001), with [1-100] along [1-10], in 36.2 Å² and 89 atoms; the film is strained by +2.5% and −4.9% in the plane and +0.2% along its normal", "values": {"electron_barrier_eV": 0.44, "hole_barrier_eV": 4.01, "work_of_separation_J_per_m2": 3.42, "shortest_distance_across_A": 2.03, "interface_dipole_eV": 0.66}, "standard_errors": {"electron_barrier_eV": 0.2, "hole_barrier_eV": 0.2, "interface_dipole_eV": 0.2}, "definitions": {"electron_barrier_eV": "The substrate's conduction edge less the Fermi level.", "hole_barrier_eV": "The Fermi level less the substrate's valence edge.", "work_of_separation_J_per_m2": "The energy to part the interface into two relaxed slabs, with the film still strained.", "shortest_distance_across_A": "The shortest distance between an atom of the substrate and one of the film.", "interface_dipole_eV": "How far joining raises the film's levels against the substrate's, from where a common vacuum level puts them.", "standard_errors": "Rough allowances for tied endings, a field in a slab, charge in r²SCAN's bands or a semimetal's gap on the k-mesh. They aren't statistical, and leave out the method's own error."}, "search": ["the learned potential PET-MAD, with D3's dispersion, relaxed 32 placings of 2 pairs of endings, and has a work of separation of 3.79 J/m² for this one", "MgTi₂O₅ ends, before relaxing and in one cell of its face, in O, TiO at 0.5 Å, TiO at 1.8 Å, O at 2.3 Å", "Ti ends, before relaxing and in one cell of its face, in Ti, Ti at 2.3 Å"], "other_endings": [], "bonding": "shortest distance across 2.03 Å (Ti–O, the film's atom first); contacts within 1.17 times their covalent radii and 0.7 Å of both atoms' shortest: Ti–O 33.1 per nm² at 2.03–2.39 Å, Ti–Ti 5.5 per nm² at 2.46–2.65 Å", "structure": {"cell_A": [[-1.866, 4.853, 0.0], [-5.597, -4.853, 0.0], [0.0, 0.0, 43.2]], "symbols": "Mg O O Ti O O Ti O Mg O O Ti O O Ti O Mg O O Ti O O Ti O Mg O O Ti O O Ti O Mg O O Ti O O Ti O Mg O O Ti O O Ti O Mg O O Ti O O Ti O Mg O O Ti O O Ti O Ti Ti Ti Ti Ti Ti Ti Ti Ti Ti Ti Ti Ti Ti Ti Ti Ti Ti Ti Ti Ti Ti Ti Ti Ti", "substrate_atoms": 64, "positions_from_the_learned_potential_A": [[-5.6, -2.83, 7.08], [-1.86, 2.63, 6.96], [-5.6, -4.42, 8.17], [-1.87, 3.54, 8.65], [-5.6, -1.78, 8.81], [-1.87, 1.78, 9.98], [-5.6, -3.59, 10.05], [-1.87, 4.4, 10.5], [-1.87, 2.95, 11.86], [-5.6, -2.74, 11.86], [-1.87, 4.4, 13.22], [-5.6, -3.56, 13.68], [-1.87, 1.81, 13.73], [-5.6, -1.81, 14.97], [-1.87, 3.56, 15.01], [-5.6, -4.4, 15.48], [-5.6, -2.95, 16.84], [-1.87, 2.74, 16.84], [-5.6, -4.4, 18.2], [-1.87, 3.56, 18.67], [-5.6, -1.81, 18.71], [-1.87, 1.81, 19.96], [-5.6, -3.56, 20.0], [-1.87, 4.4, 20.47], [-1.83, 2.92, 21.74], [-5.62, -2.85, 21.89], [-7.13, -0.67, 23.21], [-5.5, -3.81, 23.58], [-1.73, 1.49, 24.07], [-5.5, -1.53, 25.91], [-1.78, 3.3, 24.98], [-5.42, -4.46, 25.71], [-3.73, 2.02, 7.08], [-3.73, -2.23, 6.96], [-3.73, 0.44, 8.17], [-3.73, -1.31, 8.65], [-3.73, 3.07, 8.81], [-3.73, -3.07, 9.98], [-3.73, 1.26, 10.05], [-3.73, -0.45, 10.5], [-3.73, -1.91, 11.86], [-3.73, 2.12, 11.86], [-3.73, -0.46, 13.22], [-3.73, 1.29, 13.68], [-3.73, -3.04, 13.73], [-3.73, 3.04, 14.97], [-3.73, -1.29, 15.01], [-3.73, 0.46, 15.48], [-3.73, 1.91, 16.84], [-3.73, -2.12, 16.84], [-3.73, 0.46, 18.2], [-3.73, -1.29, 18.67], [-3.73, 3.04, 18.71], [-3.73, -3.04, 19.96], [-3.73, 1.29, 20.0], [-3.73, -0.46, 20.47], [-3.76, -1.86, 21.86], [-3.7, 2.17, 21.93], [-3.9, -0.34, 23.19], [-3.76, 1.38, 23.71], [-3.83, -2.97, 23.81], [-1.86, -1.5, 24.88], [-3.79, -1.26, 24.93], [-3.81, 0.66, 25.68], [-4.47, -3.25, 36.24], [-5.43, -4.69, 34.06], [-4.49, -3.21, 31.7], [-5.41, -4.61, 29.56], [-4.95, -3.09, 27.11], [-3.72, 2.57, 36.24], [-4.68, 1.13, 34.06], [-3.75, 2.61, 31.7], [-4.82, 1.32, 29.31], [-3.9, 2.4, 26.8], [-4.1, -0.34, 36.24], [-5.05, -1.78, 34.06], [-4.12, -0.3, 31.7], [-5.18, -1.8, 29.54], [-4.26, -0.38, 27.37], [-6.71, -1.31, 36.24], [-2.07, 2.1, 34.06], [-6.73, -1.27, 31.7], [-2.09, 1.74, 28.94], [-6.98, -1.02, 27.37], [-1.49, 0.63, 36.24], [-2.44, -0.81, 34.06], [-1.51, 0.67, 31.7], [-2.2, -0.96, 29.23], [-1.81, 0.35, 26.15]], "relaxed_positions_A": [[-5.6, -2.83, 7.08], [-1.86, 2.63, 6.96], [-5.6, -4.42, 8.17], [-1.87, 3.54, 8.65], [-5.6, -1.78, 8.81], [-1.87, 1.78, 9.98], [-5.6, -3.59, 10.05], [-1.87, 4.4, 10.5], [-1.87, 2.95, 11.86], [-5.6, -2.74, 11.86], [-1.87, 4.4, 13.22], [-5.6, -3.56, 13.68], [-1.87, 1.81, 13.73], [-5.6, -1.81, 14.97], [-1.87, 3.56, 15.01], [-5.6, -4.4, 15.48], [-5.6, -2.95, 16.84], [-1.87, 2.74, 16.84], [-5.6, -4.4, 18.2], [-1.87, 3.56, 18.67], [-5.6, -1.81, 18.71], [-1.87, 1.81, 19.96], [-5.6, -3.56, 20.0], [-1.87, 4.4, 20.47], [-1.83, 2.92, 21.73], [-5.62, -2.85, 21.9], [-7.2, -0.66, 23.2], [-5.51, -3.79, 23.61], [-1.75, 1.49, 24.09], [-5.5, -1.52, 25.87], [-1.77, 3.35, 24.97], [-5.44, -4.43, 25.71], [-3.73, 2.02, 7.08], [-3.73, -2.23, 6.96], [-3.73, 0.44, 8.17], [-3.73, -1.31, 8.65], [-3.73, 3.07, 8.81], [-3.73, -3.07, 9.98], [-3.73, 1.26, 10.05], [-3.73, -0.45, 10.5], [-3.73, -1.91, 11.86], [-3.73, 2.12, 11.86], [-3.73, -0.46, 13.22], [-3.73, 1.29, 13.68], [-3.73, -3.04, 13.73], [-3.73, 3.04, 14.97], [-3.73, -1.29, 15.01], [-3.73, 0.46, 15.48], [-3.73, 1.91, 16.84], [-3.73, -2.12, 16.84], [-3.73, 0.46, 18.2], [-3.73, -1.29, 18.67], [-3.73, 3.04, 18.71], [-3.73, -3.04, 19.96], [-3.73, 1.29, 20.0], [-3.73, -0.46, 20.47], [-3.75, -1.88, 21.83], [-3.69, 2.15, 21.93], [-3.88, -0.37, 23.17], [-3.76, 1.35, 23.71], [-3.8, -3.0, 23.81], [-1.86, -1.52, 24.94], [-3.79, -1.28, 24.91], [-3.79, 0.67, 25.66], [-4.53, -3.27, 36.27], [-5.48, -4.7, 34.08], [-4.55, -3.22, 31.73], [-5.49, -4.6, 29.57], [-4.94, -3.07, 27.14], [-3.78, 2.56, 36.27], [-4.74, 1.12, 34.08], [-3.8, 2.6, 31.73], [-4.88, 1.31, 29.33], [-3.92, 2.39, 26.83], [-4.15, -0.36, 36.27], [-5.11, -1.79, 34.08], [-4.17, -0.31, 31.73], [-5.21, -1.77, 29.55], [-4.28, -0.37, 27.35], [-6.76, -1.33, 36.27], [-2.12, 2.09, 34.08], [-6.79, -1.28, 31.73], [-2.17, 1.83, 29.05], [-6.92, -1.01, 27.33], [-1.54, 0.62, 36.27], [-2.5, -0.82, 34.08], [-1.56, 0.66, 31.73], [-2.29, -0.9, 29.24], [-1.81, 0.34, 26.18]], "largest_force_eV_per_A": 0.07}, "notes_on_the_results": {"warnings": ["The Fermi level has reached r²SCAN's own conduction band, whose carriers hold it back, so the barriers are less sure. The edges are read just behind the relaxed atoms.", "In the joined cell, through much of the slab of Ti, some distances between neighbours have changed by about 0.4 Å beyond any strain, so it may no longer have the structure that is named."]}, "run_times": ["structure search with the learned potential PET-MAD and D3 (89 atoms): 187 s on 16 vCPUs (AMD EPYC).", "r²SCAN+rVV10 potentials and edges of a bulk crystal in our DFT code (16 atoms): 15 s on 16 vCPUs (Intel Xeon).", "HSE06 band edges of a bulk crystal in our DFT code (16 atoms): 21 s on 16 vCPUs (Intel Xeon).", "r²SCAN+rVV10 relaxation of a slab in our DFT code, 3 runs (25 to 89 atoms): 22 to 123 s each on 16 vCPUs (AMD EPYC, Intel Xeon).", "r²SCAN+rVV10 single point of a slab in our DFT code, 3 runs (25 to 89 atoms): 34 to 232 s each on 16 vCPUs (AMD EPYC, Intel Xeon)."]}